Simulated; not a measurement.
{"reaction": "SiH3N(CH3)2 + N2H4 → SiH2(N(CH3)2)(NHNH2) + H2", "what": "Protolysis in the gas: the NH2NH of N2H4 takes the place of H on Si, and that leaves with its H.", "about": "One reaction of two uncharged molecules in the gas. The first is a precursor for atomic layer or chemical vapour deposition, a fragment of one or the product of its earlier exchanges, and the other a co-reactant, etchant, by-product or radical that it may meet. Such reactions run where doses overlap, and are only analogues of those on a surface. The reaction was listed by rule, so the same pair may react faster in another way, and its molecules may never have been made. Each is taken as a monomer, though some, such as BH3 and many of Al's, dimerise. Formulas show which atoms are joined, and no multiple bonds.", "method": {"program": "PySCF 2.15.1, in Gaussian basis sets with density fitting. Elements beyond Kr have scalar-relativistic core potentials, and lighter ones no relativity.", "search": "The learned potential OrbMol-v2 searched each molecule's shapes, conformers and spins. It sought the path from random guesses with the bonds half made, and by drawing the free molecules together, and followed each saddle down on both sides. Isomers of one complex are taken to interconvert freely.", "structures": "The lowest few forms of each molecule and the lowest path's saddles were relaxed in ωB97X-D3(BJ), in def2-TZVP with def2-SVP on C and H. So were that path's intermediates, and the reactants' complex and the deepest one where the potential binds them by over 34 kJ/mol, in one whole spin. That functional also gave the harmonic vibrations (by finite differences), the dipoles, the Mayer bond orders and the Hirshfeld charges, whose free atoms are spherical, spin-restricted Hartree–Fock ones.", "energies": "Single points on those structures in def2-TZVPD, with no counterpoise correction. ωB97M-V is the main method, and each molecule has the spin that is lowest in it. Open shells are unrestricted, and so is a singlet saddle, pair's complex or molecule with a partly filled d shell, where ωB97X-D3(BJ) finds that lower. Those states were tested for stability only in that functional, from which the others start. The d⁰ molecules of Cr, Ru and Os were tested too, unless a doubt says otherwise, but are taken as open shells only where all four functionals prefer that by 8 kJ/mol or more, since exact exchange favours it. Other singlet molecules are restricted and untested. r²SCAN has no exact exchange, and usually puts barriers too low. Spin–orbit coupling is left out, but for the levels of free O, OH and halogen atoms, which are from separate first-order PBE0 runs in our DFT code.", "CCSD(T)": "On restricted Hartree–Fock orbitals with a frozen core, in def2-TZVPP, plus MP2's change on going to def2-QZVPP. It isn't extrapolated to a complete basis. Transition metals' outer s and p shells, and the d shells of Ga to Br and In to I, are correlated in these valence bases with no counterpoise correction, which overbinds their saddles and complexes (by up to 26 kJ/mol, or 39%, in a few tests in MP2).", "thermal_terms": "Ideal gases at 1 bar, of rigid rotors with unscaled harmonic vibrations, each in one conformer. The entropy of modes under about 100 cm⁻¹ is damped by Grimme's formula. All the methods share these terms.", "rates": "Transition-state theory from the free reactants over each saddle, with Eckart's tunnelling. That is in series with their meeting, as hard spheres 5 Å across, and with the products' parting, by detailed balance with such a meeting (or for a single product, with its falling apart at kT/h). They're forward rates, in the limit of high pressure, with any complex in a steady state. An error of 10 kJ/mol changes one eightfold at 300 °C. The shared entropies' error can be tenfold too, and isn't in the spread."}, "known_errors": ["Against measurements on small molecules, ωB97M-V missed three of our five marks. Its reaction enthalpies are off by 7 kJ/mol on average (8%) in 27 cases with no transition metal, which passed, and by 20 (24%) in 14 with one, which missed. Its 16 rates of abstraction are off threefold on average, which passed. Its 12 other rates are off twentyfold, and their changes between like cases by 106%, which missed. The worst are its only two of transition metals: Ti(NMe2)4 with NH3 is ten million times too slow, for no known reason, and Fe(CO)4 with H2, which changes spin, 20,000 times too fast. Its 20 activation energies are off by 7 kJ/mol (42%), which missed. In that order CCSD(T), which lacks that Ti case, is off by 6%, 16%, elevenfold, eightfold and 21%. Four more cases have no calculated rate. Nearly all the rates are of silanes and germanes, and none is of Mo, W, Ru, Rh or Ir, nor of an exchange between centres, a silylation, an addition to an oxo or a transfer of O.", "In 47 random cases with a rate, most of them small, a separate search from other random starts gave one over ten times higher in 1 (2%), by 300,000 times, and over ten times lower in 2.", "DFT refines only the potential's lowest saddle for a stage, unless that fails. "], "molecules": {"SiH3N(CH3)2": {"spin": "singlet", "reacting_bonds": ["Si–H 1.49 Å, order 0.95"], "charges_e": ["Si +0.34"], "dipole_D": 1.06, "symmetry_number": 1}, "N2H4": {"spin": "singlet", "reacting_bonds": ["H–N 1.02 Å, order 0.99"], "dipole_D": 2.04, "symmetry_number": 2}, "SiH2(N(CH3)2)(NHNH2)": {"spin": "singlet", "reacting_bonds": ["Si–N 1.71 Å, order 1.16; summed over that group's 2 donor atoms, 1.22"], "charges_e": ["Si +0.38"], "dipole_D": 1.37, "symmetry_number": 1}, "H2": {"spin": "singlet", "reacting_bonds": ["H–H 0.76 Å, order 1.00"], "dipole_D": 0.0, "symmetry_number": 2}}, "reaction_enthalpy_at_298_K_kJ_mol": {"ωB97M-V": -59.6, "PW6B95-D3(BJ)": -58.4, "PBE0-D3(BJ)": -55.6, "r²SCAN-D4": -63.6, "CCSD(T)": -58.5, "range": "8.0 kJ/mol, 14% of their mean size", "signs": "agree"}, "of_which_zero_point_kJ_mol": -18.7, "reaction_entropy_at_298_K_J_mol_K": -40.7, "ωB97M-V_reaction_free_energy_at_1_bar_kJ_mol": {"100 °C": -44.0, "200 °C": -39.9, "300 °C": -36.0, "400 °C": -32.4}, "paths": [{"whole_spin": "singlet", "tries": 184, "path": "The lowest found. A lower one may exist.", "stages": [{"saddle_between": "the reactants' complex and the products' complex, by descents on the potential, whose saddle is like this one", "imaginary_mode_cm-1": "1412i", "enthalpy_over_the_free_reactants_at_298_K_kJ_mol": {"ωB97M-V": 131.0, "PW6B95-D3(BJ)": 128.5, "PBE0-D3(BJ)": 116.0, "r²SCAN-D4": 111.8, "CCSD(T)": 136.6, "range": "24.8 kJ/mol, 20% of their mean size", "signs": "agree"}, "of_which_zero_point_kJ_mol": -4.7, "entropy_at_298_K_J_mol_K": -171.8, "parting": ["Si–H 1.90 Å, order 0.45", "H–N 1.22 Å, order 0.47"], "forming": ["Si–N 1.87 Å, order 0.72; summed over that group's 2 donor atoms, 0.77", "H–H 1.12 Å, order 0.43"], "other_bonds_between_the_two": ["Si–H 1.95 Å, order 0.15"], "charge_on_the_first_reactants_atoms_e": -0.14, "structure_Å": "C 0.00 0.00 0.00; H 0.38 1.04 0.06; H -0.22 -0.35 1.02; H 0.81 -0.63 -0.42; N -1.20 -0.06 -0.82; C -0.96 0.45 -2.16; H -0.19 -0.14 -2.69; H -1.88 0.42 -2.76; H -0.61 1.50 -2.12; Si -2.68 -0.82 -0.40; H -2.13 -0.75 1.42; H -2.85 -2.27 -0.13; H -3.40 -0.65 -1.71; N -5.39 -0.42 0.41; H -5.56 -1.25 0.98; H -5.46 -0.72 -0.56; N -4.03 -0.03 0.64; H -3.98 0.98 0.70; H -3.21 -0.45 1.44"}]}], "rates": {"°C": [100, 200, 300, 400], "log10_rate_constant_cm3_per_molecule_and_s": {"ωB97M-V": [-33.0, -29.3, -26.8, -25.0], "PW6B95-D3(BJ)": [-32.7, -29.1, -26.6, -24.8], "PBE0-D3(BJ)": [-31.0, -27.7, -25.5, -23.8], "r²SCAN-D4": [-30.4, -27.2, -25.1, -23.5], "CCSD(T)": [-33.8, -30.0, -27.3, -25.4], "range": [3.4, 2.8, 2.2, 1.9]}, "ωB97M-V_log10_chance_per_collision": [-23.7, -20.1, -17.6, -15.8], "ωB97M-V_limited_at_300_°C_by": "a saddle", "ωB97M-V_tunnelling_factor_at_the_highest_saddle": [5.2, 2.5, 1.8, 1.5]}, "run_times": ["search over shapes, conformers and spins, with the learned potential OrbMol-v2, 4 runs (2 to 17 atoms): 12 to 76 s each on 4 vCPUs (AMD EPYC, Intel Xeon).", "ωB97X-D3(BJ) relaxations and vibrations, and single points in four functionals, in PySCF, 3 runs (2 to 13 atoms): 8 to 245 s each on 4 vCPUs (AMD EPYC).", "ωB97X-D3(BJ) relaxations and vibrations, and single points in four functionals, in PySCF (17 atoms): 570 s on 8 vCPUs (AMD EPYC).", "search for a reaction's path, with the learned potential OrbMol-v2, 2 runs (19 atoms): 371 to 649 s each on 16 vCPUs (AMD EPYC, Intel Xeon).", "ωB97X-D3(BJ) saddle search and vibrations, and single points in four functionals, in PySCF (19 atoms): 717 s on 8 vCPUs (AMD EPYC).", "CCSD(T) in a triple-zeta basis, and MP2 in that and a quadruple-zeta one, in PySCF, 2 runs (17 to 19 atoms): 1,616 to 1,768 s each on 16 vCPUs (AMD EPYC).", "CCSD(T) in a triple-zeta basis, and MP2 in that and a quadruple-zeta one, in PySCF (13 atoms): 349 s on 8 vCPUs (AMD EPYC).", "CCSD(T) in a triple-zeta basis, and MP2 in that and a quadruple-zeta one, in PySCF, 2 runs (2 to 6 atoms): 4 to 22 s each on 4 vCPUs (AMD EPYC)."]}